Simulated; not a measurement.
{"series": "Thermal ALD on Pt(111) from PtF6", "what_changes": "the co-reactant", "about": "These values are gathered from the members' own records, and the series may have further members that aren't given here. A pair of members is compared in the methods that have both. The methods disagree on it if two put it in opposite orders, each by more than any stated margin, and it's otherwise too close to tell if one is within that margin. Signs are counted likewise. A percentage is null where the mean size is within the margin. Agreement between methods doesn't show that they're right.", "quantities": [{"quantity": "the lowest temperature at which the film grows, limited or not, in K", "methods_and_checks": ["Our own mean-field simulations of thermal ALD on one face of the film, every 25 °C from 50 to 650 °C, with rate constants from plane-wave DFT: rev-vdW-DF2's structures and vibrations, and each functional's single points. Doses are 10 Pa of the precursor for 2 s and 100 Pa of each co-reactant for 10 s. optB88-vdW is close kin to rev-vdW-DF2, and RPBE has no dispersion, which can give a molecule a false barrier to landing. The model has only the film's own surface and buries free carbon only where a quantity says so, so it can miss the decomposition that ends a real window. It assumes that by-products never return, so that an uphill cycle can run, that a dose of Si or B limits itself, and that just one layer of a compound film can react in a cycle, and mixes freely. It also assumes that H and a co-reactant's own species don't crowd the precursor's, though in DFT's layers they do. Many windows rest on that, so a note gives rev-vdW-DF2's value with shared crowding where it differs. Each cycle has its own list of steps, whose choice can change a carbon-bearing precursor's growth hundreds of times, and decide whether there is any. A full layer can jam, since a step's products need their whole size in it, which can give a false lack of growth. Growth can be very sensitive to those sizes: making one residue 7% smaller cut one cycle's a hundredfold, and giving fragments that differ only in H their own sizes, in place of one, moved some onsets by over 200 K, in several functionals alike. Growth counts as the film's where it's near its composition, the precursor doesn't go on depositing with its residues, and no one foreign solid stays favoured, with over one atom a nm² of its foreign elements on the face, through all the doses (in unlimited growth, the precursor's) of the last cycle, or of most of the last ones where they swing. One usually is after some dose, so a real film may be impure. Growth doesn't count as self-limited where a longer dose of the precursor, or of a co-reactant with Al or Zn, was found to raise the deposit steeply, to several layers. All four functionals put every checked deposition from a halide, a carbonyl or RuO4 too far uphill, by about half of its enthalpy's mean size, so a lack of growth, or etching, may be false even where they agree. This model missed our pass mark against published processes (70% of each outcome right, and temperatures within 50 K, better than guessing their median and 75% in order). So did an earlier version, whose cases guided its changes. It ran at its own doses, on flat faces, and is fitted to no case, but wasn't built blind to any. Growth counted, self-limited or not, at any temperature that the paper tried, unless one foreign solid stayed favoured. The figures are rev-vdW-DF2's. Its new cases are too few for a pass. Of 6 processes that grew the metal, it grew it in 3, but all of those are just old cases with one more dose. In 6 that grew an oxide or a nitride, it grew no metal, but nothing else either. For 7 precursors, its temperatures of decomposition were a mean 219 K from the published ones (42% of the absolute temperature; +162 K with its sign), or 120 K (23%; +40 K) if their carbon can become graphite, against 85 K for guessing their median. Many of the published ones are only upper bounds, and one is disputed. On the old cases, which are no test of the changes, it grew the metal in 19 of the 24 that did (RPBE in 4, and rev-vdW-DF2 in 2 if every adsorbate crowds every other), and wrongly in 3 of the 11 that didn't. It was off by 78 K (16%; +58 K) in 18 lowest reported temperatures of growth, against 47 K for guessing, and by 267 K (50%; +255 K) in 8 of decomposition, or 126 K (24%; +37 K) with graphite, against 86 K. Temperatures outside 50 to 650 °C count as those ends, and without graphite 9 of the 15 precursors didn't decompose below 650 °C. Most of the processes that grew the metal burn the ligands of Ru, Rh or Ir, and none confirms the model's growth from a chloride, or of a silicide or an aluminide. The model also missed our pass mark on published processes for Co, Cu, Ni, Pt, W and four nitrides, with no silicide or aluminide among them. They were listed beforehand, but the model was then changed after runs on closely related cycles, and a few weren't calculated. In rev-vdW-DF2 it grew the metal in 13 of 15 that did (7 if every adsorbate crowds every other, and 4 in RPBE), though two of those were only a Cu precursor's own decomposition. The count stayed at 13 until more of nitrogen's steps were added, which made it 14, but that came after these results had been seen, so the gain is no test. It grew the metal in just 2 of 12 more that had been set aside as poorer tests. It grew a conducting nitride in 2 of 10 that did, and only from 450 °C. Of 28 that gave an oxide, another nitride or nothing, it wrongly grew the conductor in 11 (4 with that crowding), and nothing in 14. With O₂ or O₃ as the only co-reactant, all 12 processes of Co, Cu, Ni and W really gave oxides, but it gave the metal in 7. It was off by a mean 122 K (23% of the absolute temperature; +89 K with its sign) in 11 lowest reported temperatures of growth, most of all on the nitrides, against 79 K for guessing their median. In 11 temperatures of decomposition, many only bounds and none on Cu or Ni, it was off by 264 K (51%; +264 K), or 135 K (26%; +84 K) with graphite, against 66 K. Those figures count as 650 °C the 2 that didn't grow below that, and the 7 that didn't decompose (1 with graphite)."], "members": [{"member": "(CH3)2NNH2", "note": "None up to 923 K in rev-vdW-DF2, r²SCAN+rVV10, optB88-vdW and RPBE. PtF4 leaves as fast as its vapour pressure in the model allows at 50 to 75 °C in rev-vdW-DF2; 175 °C in r²SCAN+rVV10; 100 to 125 °C in optB88-vdW. That rate is an upper bound, and the pressure can be several powers of ten off, so any etching, onset or end of growth there is unsure."}, {"member": "(CH3)3CNH2", "note": "None up to 923 K in rev-vdW-DF2, r²SCAN+rVV10, optB88-vdW and RPBE. PtF4 leaves as fast as its vapour pressure in the model allows at 50 to 75 °C in rev-vdW-DF2; 175 °C in r²SCAN+rVV10; 125 °C in optB88-vdW. That rate is an upper bound, and the pressure can be several powers of ten off, so any etching, onset or end of growth there is unsure."}, {"member": "Al(CH3)3", "note": "None up to 923 K in rev-vdW-DF2, r²SCAN+rVV10, optB88-vdW and RPBE. AlF or AlF3 or PtF4 leaves as fast as its vapour pressure in the model allows at 50 to 75 and 325 to 475 °C in rev-vdW-DF2; 175 and 425 to 650 °C in r²SCAN+rVV10; 100 to 125, 250, 325 to 375 and 425 to 550 °C in optB88-vdW; 150 to 200 °C in RPBE. That rate is an upper bound, and the pressure can be several powers of ten off, so any etching, onset or end of growth there is unsure. At 325 °C in rev-vdW-DF2 the cycles don't settle, but swing, and their mean is given. Such swings need the model's uniform layer, and may not be real. Near or below the simulated amounts of AlF* and CHC*, DFT's layers rebuild the face or react, so their saturation is unsure, and a real face may go on reacting."}, {"member": "AlH3(N(CH3)3)", "note": "None up to 923 K in rev-vdW-DF2, r²SCAN+rVV10, optB88-vdW and RPBE. AlF or AlF3 or PtF4 leaves as fast as its vapour pressure in the model allows at 50 to 75, 275 and 325 to 475 °C in rev-vdW-DF2; 175 and 425 to 650 °C in r²SCAN+rVV10; 100 to 125, 250, 325 to 350 and 425 to 550 °C in optB88-vdW. That rate is an upper bound, and the pressure can be several powers of ten off, so any etching, onset or end of growth there is unsure. Near or below the simulated amounts of AlF*, DFT's layers rebuild the face or react, so their saturation is unsure, and a real face may go on reacting."}, {"member": "B2H6", "note": "None up to 923 K in RPBE. With shared crowding, none. The cycles already deposit from 373 K in rev-vdW-DF2 (solid Pt2B), 473 K in r²SCAN+rVV10 (solid B) and 423 K in optB88-vdW (solid B), and only the favouring of that solid keeps this from counting. How much of it would form wasn't calculated. At 325 °C rev-vdW-DF2 favours solid B after B2H6, by 2.48 eV an atom. The model keeps such atoms on top, for another dose to remove, so a real film may be less pure, or that solid. Its outcome depends on steps whose tops weren't found. PtF4 or PtF5 leaves as fast as its vapour pressure in the model allows at 50 to 100 °C in rev-vdW-DF2; 175 to 250 °C in r²SCAN+rVV10; 125 to 175 °C in optB88-vdW. That rate is an upper bound, and the pressure can be several powers of ten off, so any etching, onset or end of growth there is unsure. Up to 400 °C the film is etched as PtF4 in only some functionals (150 and 200 to 400 °C in RPBE), so that may be their error. At 150 °C that gas's vapour pressure is about 1e-1 Pa in rev-vdW-DF2, 1e-7 Pa in r²SCAN+rVV10, 1e-4 Pa in optB88-vdW and 1e12 Pa in RPBE. Whether the film grows up to 400 °C in rev-vdW-DF2 is reversed if a metal atom can join or leave the film with one halogen, as at a kink. Near or below the simulated amounts of B*, DFT's layers rebuild the face or react, so their saturation is unsure, and a real face may go on reacting.", "rev-vdW-DF2": 398.0, "r²SCAN+rVV10": 498.0, "optB88-vdW": 448.0}, {"member": "CH3CH(CH3)OH", "note": "None up to 923 K in rev-vdW-DF2, r²SCAN+rVV10, optB88-vdW and RPBE. PtF4 leaves as fast as its vapour pressure in the model allows at 50 to 75 °C in rev-vdW-DF2; 175 °C in r²SCAN+rVV10; 125 °C in optB88-vdW. That rate is an upper bound, and the pressure can be several powers of ten off, so any etching, onset or end of growth there is unsure."}, {"member": "CH3CH2I and then H2", "note": "None up to 923 K in RPBE. Perhaps lower in rev-vdW-DF2, r²SCAN+rVV10 and optB88-vdW. At 75 °C rev-vdW-DF2 favours solid C after PtF6, by 1.50 eV an atom; and C after CH3CH2I, by 0.43 eV an atom. The model keeps such atoms on top, for another dose to remove, so a real film may be less pure, or that solid. PtF4 or PtF5 leaves as fast as its vapour pressure in the model allows at 50 to 75 °C in rev-vdW-DF2; 175 to 225 °C in r²SCAN+rVV10; 100 to 150 °C in optB88-vdW. That rate is an upper bound, and the pressure can be several powers of ten off, so any etching, onset or end of growth there is unsure. At 275 °C in rev-vdW-DF2 the cycles don't settle, but swing, and their mean is given. Such swings need the model's uniform layer, and may not be real.", "rev-vdW-DF2": 323.0, "r²SCAN+rVV10": 323.0, "optB88-vdW": 323.0}, {"member": "CH3CH2OH", "note": "None up to 923 K in rev-vdW-DF2, r²SCAN+rVV10, optB88-vdW and RPBE. The cycles already deposit from 373 K in rev-vdW-DF2 (solid C) and 398 K in optB88-vdW (solid C), and only the favouring of that solid keeps this from counting. How much of it would form wasn't calculated. PtF4 or PtF5 leaves as fast as its vapour pressure in the model allows at 50 to 75 °C in rev-vdW-DF2; 175 to 200 °C in r²SCAN+rVV10; 100 to 150 °C in optB88-vdW. That rate is an upper bound, and the pressure can be several powers of ten off, so any etching, onset or end of growth there is unsure."}, {"member": "CH3OH", "note": "None up to 923 K in RPBE. At 100 °C rev-vdW-DF2 favours solid PtF4 after PtF6, by 0.26 eV an atom; and C after CH3OH, by 0.07 eV an atom. The model keeps such atoms on top, for another dose to remove, so a real film may be less pure, or that solid. Its outcome depends on steps whose tops weren't found. PtF4 or PtF5 leaves as fast as its vapour pressure in the model allows at 50 to 75 °C in rev-vdW-DF2; 175 to 225 °C in r²SCAN+rVV10; 100 to 150 °C in optB88-vdW. That rate is an upper bound, and the pressure can be several powers of ten off, so any etching, onset or end of growth there is unsure. At 150 °C in r²SCAN+rVV10 the cycles don't settle, but swing, and their mean is given. Such swings need the model's uniform layer, and may not be real.", "rev-vdW-DF2": 348.0, "r²SCAN+rVV10": 423.0, "optB88-vdW": 398.0}, {"member": "H2", "note": "None up to 923 K in RPBE. Perhaps lower in rev-vdW-DF2, r²SCAN+rVV10 and optB88-vdW. At 100 °C rev-vdW-DF2 favours solid PtF4 after PtF6, by 0.26 eV an atom. The model keeps such atoms on top, for another dose to remove, so a real film may be less pure, or that solid. PtF4 or PtF5 leaves as fast as its vapour pressure in the model allows at 50 to 75 °C in rev-vdW-DF2; 175 to 225 °C in r²SCAN+rVV10; 125 to 150 °C in optB88-vdW. That rate is an upper bound, and the pressure can be several powers of ten off, so any etching, onset or end of growth there is unsure.", "rev-vdW-DF2": 323.0, "r²SCAN+rVV10": 323.0, "optB88-vdW": 323.0}, {"member": "H2O", "note": "None up to 923 K in rev-vdW-DF2, r²SCAN+rVV10 and RPBE. The cycles already deposit from 373 K in r²SCAN+rVV10 (solid PtO2) and 373 K in optB88-vdW (solid PtO2), and only the favouring of that solid keeps this from counting. How much of it would form wasn't calculated. PtF4 or PtF5 leaves as fast as its vapour pressure in the model allows at 50 to 75 °C in rev-vdW-DF2; 175 to 225 °C in r²SCAN+rVV10; 125 to 150 °C in optB88-vdW. That rate is an upper bound, and the pressure can be several powers of ten off, so any etching, onset or end of growth there is unsure. Near or below the simulated amounts of O*, DFT's layers rebuild the face or react, so their saturation is unsure, and a real face may go on reacting.", "optB88-vdW": 448.0}, {"member": "HCHO", "note": "None up to 923 K in RPBE. With shared crowding, 398 K. At 100 °C rev-vdW-DF2 favours solid PtF4 after PtF6, by 0.26 eV an atom. The model keeps such atoms on top, for another dose to remove, so a real film may be less pure, or that solid. PtF4 or PtF5 leaves as fast as its vapour pressure in the model allows at 50 to 75 °C in rev-vdW-DF2; 175 to 225 °C in r²SCAN+rVV10; 100 to 150 °C in optB88-vdW. That rate is an upper bound, and the pressure can be several powers of ten off, so any etching, onset or end of growth there is unsure. At 125 to 150 °C in r²SCAN+rVV10 the cycles don't settle, but swing, and their mean is given. Such swings need the model's uniform layer, and may not be real.", "rev-vdW-DF2": 348.0, "r²SCAN+rVV10": 398.0, "optB88-vdW": 398.0}, {"member": "HCOOH", "note": "None up to 923 K in RPBE. With shared crowding, 373 K. At 100 °C rev-vdW-DF2 favours solid PtF4 after PtF6, by 0.26 eV an atom. The model keeps such atoms on top, for another dose to remove, so a real film may be less pure, or that solid. PtF4 or PtF5 leaves as fast as its vapour pressure in the model allows at 50 to 75 °C in rev-vdW-DF2; 175 to 225 °C in r²SCAN+rVV10; 100 to 150 °C in optB88-vdW. That rate is an upper bound, and the pressure can be several powers of ten off, so any etching, onset or end of growth there is unsure. At 150 °C in r²SCAN+rVV10 the cycles don't settle, but swing, and their mean is given. Such swings need the model's uniform layer, and may not be real.", "rev-vdW-DF2": 348.0, "r²SCAN+rVV10": 423.0, "optB88-vdW": 398.0}, {"member": "HI and then H2", "note": "None up to 923 K in RPBE. Perhaps lower in rev-vdW-DF2, r²SCAN+rVV10 and optB88-vdW. At 100 °C rev-vdW-DF2 favours solid PtF4 after PtF6, by 0.26 eV an atom; and PtI3 after HI, by 0.05 eV an atom. The model keeps such atoms on top, for another dose to remove, so a real film may be less pure, or that solid. PtF4 or PtF5 leaves as fast as its vapour pressure in the model allows at 50 to 75 °C in rev-vdW-DF2; 175 to 225 °C in r²SCAN+rVV10; 125 to 150 °C in optB88-vdW. That rate is an upper bound, and the pressure can be several powers of ten off, so any etching, onset or end of growth there is unsure.", "rev-vdW-DF2": 323.0, "r²SCAN+rVV10": 323.0, "optB88-vdW": 323.0}, {"member": "N2H4", "note": "None up to 923 K in RPBE. Perhaps lower in rev-vdW-DF2 and optB88-vdW. With shared crowding, 348 K. At 100 °C rev-vdW-DF2 favours solid PtF4 after PtF6, by 0.26 eV an atom. The model keeps such atoms on top, for another dose to remove, so a real film may be less pure, or that solid. PtF4 or PtF5 leaves as fast as its vapour pressure in the model allows at 50 to 75 °C in rev-vdW-DF2; 175 to 225 °C in r²SCAN+rVV10; 125 to 150 °C in optB88-vdW. That rate is an upper bound, and the pressure can be several powers of ten off, so any etching, onset or end of growth there is unsure.", "rev-vdW-DF2": 323.0, "r²SCAN+rVV10": 348.0, "optB88-vdW": 323.0}, {"member": "NH3", "note": "None up to 923 K in RPBE. With shared crowding, none. At 125 °C rev-vdW-DF2 favours solid PtF5 after PtF6, by 0.21 eV an atom. The model keeps such atoms on top, for another dose to remove, so a real film may be less pure, or that solid. PtF4 or PtF5 leaves as fast as its vapour pressure in the model allows at 50 to 100 °C in rev-vdW-DF2; 175 to 225 °C in r²SCAN+rVV10; 125 to 150 °C in optB88-vdW. That rate is an upper bound, and the pressure can be several powers of ten off, so any etching, onset or end of growth there is unsure.", "rev-vdW-DF2": 398.0, "r²SCAN+rVV10": 398.0, "optB88-vdW": 373.0}, {"member": "NH3 and then H2", "note": "None up to 923 K in RPBE. Perhaps lower in rev-vdW-DF2, r²SCAN+rVV10 and optB88-vdW. At 100 °C rev-vdW-DF2 favours solid PtF4 after PtF6, by 0.26 eV an atom. The model keeps such atoms on top, for another dose to remove, so a real film may be less pure, or that solid. PtF4 or PtF5 leaves as fast as its vapour pressure in the model allows at 50 to 75 °C in rev-vdW-DF2; 175 to 225 °C in r²SCAN+rVV10; 125 to 150 °C in optB88-vdW. That rate is an upper bound, and the pressure can be several powers of ten off, so any etching, onset or end of growth there is unsure.", "rev-vdW-DF2": 323.0, "r²SCAN+rVV10": 323.0, "optB88-vdW": 323.0}, {"member": "Si2H6", "note": "None up to 923 K in RPBE. With shared crowding, none. The cycles already deposit from 323 K in r²SCAN+rVV10 (solid PtSi), and only the favouring of that solid keeps this from counting. How much of it would form wasn't calculated. At 325 °C rev-vdW-DF2 favours solid PtSi after Si2H6, by 1.28 eV an atom. The model keeps such atoms on top, for another dose to remove, so a real film may be less pure, or that solid. PtF4 or PtF5 leaves as fast as its vapour pressure in the model allows at 50 to 100 °C in rev-vdW-DF2; 175 and 225 to 250 °C in r²SCAN+rVV10; 125 to 175 °C in optB88-vdW. That rate is an upper bound, and the pressure can be several powers of ten off, so any etching, onset or end of growth there is unsure. Up to 400 °C the film is etched as PtF4 in only some functionals (150 and 200 to 400 °C in RPBE), so that may be their error. At 150 °C that gas's vapour pressure is about 1e-1 Pa in rev-vdW-DF2, 1e-7 Pa in r²SCAN+rVV10, 1e-4 Pa in optB88-vdW and 1e12 Pa in RPBE. Near or below the simulated amounts of SiF* and Si*, DFT's layers rebuild the face or react, so their saturation is unsure, and a real face may go on reacting.", "rev-vdW-DF2": 373.0, "r²SCAN+rVV10": 498.0, "optB88-vdW": 423.0}, {"member": "SiH(CH3)3", "note": "None up to 923 K in rev-vdW-DF2, r²SCAN+rVV10, optB88-vdW and RPBE. The cycles already deposit from 323 K in rev-vdW-DF2 (solid C), 348 K in r²SCAN+rVV10 (solid C) and 348 K in optB88-vdW (solid C), and only the favouring of that solid keeps this from counting. How much of it would form wasn't calculated. PtF4 or PtF5 leaves as fast as its vapour pressure in the model allows at 50 to 100 °C in rev-vdW-DF2; 175 to 225 °C in r²SCAN+rVV10; 125 to 175 °C in optB88-vdW. That rate is an upper bound, and the pressure can be several powers of ten off, so any etching, onset or end of growth there is unsure. At 50 °C in rev-vdW-DF2 the cycles don't settle, but swing, and their mean is given. Such swings need the model's uniform layer, and may not be real. Up to 400 °C the film is etched as PtF4 in only some functionals (125 to 400 °C in RPBE), so that may be their error. At 125 °C that gas's vapour pressure is about 1e-2 Pa in rev-vdW-DF2, 1e-8 Pa in r²SCAN+rVV10, 1e-5 Pa in optB88-vdW and 1e12 Pa in RPBE."}, {"member": "SiH4", "note": "None up to 923 K in RPBE. With shared crowding, none. The cycles already deposit from 348 K in rev-vdW-DF2 (solid PtSi) and 323 K in r²SCAN+rVV10 (solid Si), and only the favouring of that solid keeps this from counting. How much of it would form wasn't calculated. At 325 °C rev-vdW-DF2 favours solid Si after SiH4, by 1.85 eV an atom. The model keeps such atoms on top, for another dose to remove, so a real film may be less pure, or that solid. PtF4 or PtF5 leaves as fast as its vapour pressure in the model allows at 50 to 100 °C in rev-vdW-DF2; 175 and 225 to 250 °C in r²SCAN+rVV10; 125 to 175 °C in optB88-vdW. That rate is an upper bound, and the pressure can be several powers of ten off, so any etching, onset or end of growth there is unsure. At 50 °C in rev-vdW-DF2, where no growth is given, Pt starts to deposit within 200 more cycles, though perhaps not as the pure film. A functional was run so long at one temperature at most, so growth may start late at others too. At 200 °C in r²SCAN+rVV10 the cycles don't settle, but swing, and their mean is given. Such swings need the model's uniform layer, and may not be real. Up to 400 °C the film is etched as PtF4 in only some functionals (150 and 200 to 400 °C in RPBE), so that may be their error. At 150 °C that gas's vapour pressure is about 1e-1 Pa in rev-vdW-DF2, 1e-7 Pa in r²SCAN+rVV10, 1e-4 Pa in optB88-vdW and 1e12 Pa in RPBE. Near or below the simulated amounts of Si*, DFT's layers rebuild the face or react, so their saturation is unsure, and a real face may go on reacting.", "rev-vdW-DF2": 373.0, "r²SCAN+rVV10": 498.0, "optB88-vdW": 423.0}, {"member": "Zn(C2H5)2", "note": "None up to 923 K in rev-vdW-DF2, r²SCAN+rVV10, optB88-vdW and RPBE. The cycles already deposit from 423 K in optB88-vdW (solid C), and only the favouring of that solid keeps this from counting. How much of it would form wasn't calculated. PtF4 or PtF5 or Zn or ZnF2 leaves as fast as its vapour pressure in the model allows at 50 to 75 and 275 to 350 °C in rev-vdW-DF2; 175 to 200 and 400 to 650 °C in r²SCAN+rVV10; 125 to 150 and 300 to 375 °C in optB88-vdW. That rate is an upper bound, and the pressure can be several powers of ten off, so any etching, onset or end of growth there is unsure. At 125 and 300 °C in optB88-vdW the cycles don't settle, but swing, and their mean is given. Such swings need the model's uniform layer, and may not be real. Near or below the simulated amounts of CHC*, DFT's layers rebuild the face or react, so their saturation is unsure, and a real face may go on reacting."}, {"member": "chd", "note": "None up to 923 K in r²SCAN+rVV10 and RPBE. With shared crowding, 373 K. At 100 °C rev-vdW-DF2 favours solid PtF4 after PtF6, by 0.26 eV an atom. The model keeps such atoms on top, for another dose to remove, so a real film may be less pure, or that solid. PtF4 or PtF5 leaves as fast as its vapour pressure in the model allows at 50 to 75 °C in rev-vdW-DF2; 175 °C in r²SCAN+rVV10; 125 to 150 °C in optB88-vdW. That rate is an upper bound, and the pressure can be several powers of ten off, so any etching, onset or end of growth there is unsure. Up to 400 °C the film is etched as PtF4 in only some functionals (125 to 400 °C in RPBE), so that may be their error. At 125 °C that gas's vapour pressure is about 1e-2 Pa in rev-vdW-DF2, 1e-8 Pa in r²SCAN+rVV10, 1e-5 Pa in optB88-vdW and 1e12 Pa in RPBE.", "rev-vdW-DF2": 348.0, "optB88-vdW": 398.0}], "agreement": {"margin": 25.0, "all methods": {"on_each_member's_sign": {"agree": 13, "disagree": 0}, "on_each_pair's_order": {"agree": 24, "disagree": 0, "too_close_to_tell": 54}}, "rev-vdW-DF2 against optB88-vdW": {"on_each_member's_sign": {"agree": 13, "disagree": 0}, "on_each_pair's_order": {"agree": 24, "disagree": 0, "too_close_to_tell": 54}, "mean_difference": -25.0, "mean_absolute_difference_as_percent_of_the_mean_size": 7.7, "mean_absolute_difference_in_changes_between_members_as_percent_of_their_mean_size": 58.5}, "r²SCAN+rVV10 against optB88-vdW": {"on_each_member's_sign": {"agree": 12, "disagree": 0}, "on_each_pair's_order": {"agree": 41, "disagree": 0, "too_close_to_tell": 25}, "mean_difference": 25.0, "mean_absolute_difference_as_percent_of_the_mean_size": 6.7, "mean_absolute_difference_in_changes_between_members_as_percent_of_their_mean_size": 56.9}}}, {"quantity": "the width of the film's window of self-limited growth up to 400 °C, in K (25 for each temperature in it)", "methods_and_checks": ["Our own mean-field simulations of thermal ALD on one face of the film, every 25 °C from 50 to 650 °C, with rate constants from plane-wave DFT: rev-vdW-DF2's structures and vibrations, and each functional's single points. Doses are 10 Pa of the precursor for 2 s and 100 Pa of each co-reactant for 10 s. optB88-vdW is close kin to rev-vdW-DF2, and RPBE has no dispersion, which can give a molecule a false barrier to landing. The model has only the film's own surface and buries free carbon only where a quantity says so, so it can miss the decomposition that ends a real window. It assumes that by-products never return, so that an uphill cycle can run, that a dose of Si or B limits itself, and that just one layer of a compound film can react in a cycle, and mixes freely. It also assumes that H and a co-reactant's own species don't crowd the precursor's, though in DFT's layers they do. Many windows rest on that, so a note gives rev-vdW-DF2's value with shared crowding where it differs. Each cycle has its own list of steps, whose choice can change a carbon-bearing precursor's growth hundreds of times, and decide whether there is any. A full layer can jam, since a step's products need their whole size in it, which can give a false lack of growth. Growth can be very sensitive to those sizes: making one residue 7% smaller cut one cycle's a hundredfold, and giving fragments that differ only in H their own sizes, in place of one, moved some onsets by over 200 K, in several functionals alike. Growth counts as the film's where it's near its composition, the precursor doesn't go on depositing with its residues, and no one foreign solid stays favoured, with over one atom a nm² of its foreign elements on the face, through all the doses (in unlimited growth, the precursor's) of the last cycle, or of most of the last ones where they swing. One usually is after some dose, so a real film may be impure. Growth doesn't count as self-limited where a longer dose of the precursor, or of a co-reactant with Al or Zn, was found to raise the deposit steeply, to several layers. All four functionals put every checked deposition from a halide, a carbonyl or RuO4 too far uphill, by about half of its enthalpy's mean size, so a lack of growth, or etching, may be false even where they agree. This model missed our pass mark against published processes (70% of each outcome right, and temperatures within 50 K, better than guessing their median and 75% in order). So did an earlier version, whose cases guided its changes. It ran at its own doses, on flat faces, and is fitted to no case, but wasn't built blind to any. Growth counted, self-limited or not, at any temperature that the paper tried, unless one foreign solid stayed favoured. The figures are rev-vdW-DF2's. Its new cases are too few for a pass. Of 6 processes that grew the metal, it grew it in 3, but all of those are just old cases with one more dose. In 6 that grew an oxide or a nitride, it grew no metal, but nothing else either. For 7 precursors, its temperatures of decomposition were a mean 219 K from the published ones (42% of the absolute temperature; +162 K with its sign), or 120 K (23%; +40 K) if their carbon can become graphite, against 85 K for guessing their median. Many of the published ones are only upper bounds, and one is disputed. On the old cases, which are no test of the changes, it grew the metal in 19 of the 24 that did (RPBE in 4, and rev-vdW-DF2 in 2 if every adsorbate crowds every other), and wrongly in 3 of the 11 that didn't. It was off by 78 K (16%; +58 K) in 18 lowest reported temperatures of growth, against 47 K for guessing, and by 267 K (50%; +255 K) in 8 of decomposition, or 126 K (24%; +37 K) with graphite, against 86 K. Temperatures outside 50 to 650 °C count as those ends, and without graphite 9 of the 15 precursors didn't decompose below 650 °C. Most of the processes that grew the metal burn the ligands of Ru, Rh or Ir, and none confirms the model's growth from a chloride, or of a silicide or an aluminide. The model also missed our pass mark on published processes for Co, Cu, Ni, Pt, W and four nitrides, with no silicide or aluminide among them. They were listed beforehand, but the model was then changed after runs on closely related cycles, and a few weren't calculated. In rev-vdW-DF2 it grew the metal in 13 of 15 that did (7 if every adsorbate crowds every other, and 4 in RPBE), though two of those were only a Cu precursor's own decomposition. The count stayed at 13 until more of nitrogen's steps were added, which made it 14, but that came after these results had been seen, so the gain is no test. It grew the metal in just 2 of 12 more that had been set aside as poorer tests. It grew a conducting nitride in 2 of 10 that did, and only from 450 °C. Of 28 that gave an oxide, another nitride or nothing, it wrongly grew the conductor in 11 (4 with that crowding), and nothing in 14. With O₂ or O₃ as the only co-reactant, all 12 processes of Co, Cu, Ni and W really gave oxides, but it gave the metal in 7. It was off by a mean 122 K (23% of the absolute temperature; +89 K with its sign) in 11 lowest reported temperatures of growth, most of all on the nitrides, against 79 K for guessing their median. In 11 temperatures of decomposition, many only bounds and none on Cu or Ni, it was off by 264 K (51%; +264 K), or 135 K (26%; +84 K) with graphite, against 66 K. Those figures count as 650 °C the 2 that didn't grow below that, and the 7 that didn't decompose (1 with graphite)."], "members": [{"member": "(CH3)2NNH2", "note": "PtF4 leaves as fast as its vapour pressure in the model allows at 50 to 75 °C in rev-vdW-DF2; 175 °C in r²SCAN+rVV10; 100 to 125 °C in optB88-vdW. That rate is an upper bound, and the pressure can be several powers of ten off, so any etching, onset or end of growth there is unsure.", "rev-vdW-DF2": 0.0, "r²SCAN+rVV10": 0.0, "optB88-vdW": 0.0, "RPBE": 0.0}, {"member": "(CH3)3CNH2", "note": "PtF4 leaves as fast as its vapour pressure in the model allows at 50 to 75 °C in rev-vdW-DF2; 175 °C in r²SCAN+rVV10; 125 °C in optB88-vdW. That rate is an upper bound, and the pressure can be several powers of ten off, so any etching, onset or end of growth there is unsure.", "rev-vdW-DF2": 0.0, "r²SCAN+rVV10": 0.0, "optB88-vdW": 0.0, "RPBE": 0.0}, {"member": "Al(CH3)3", "note": "AlF or AlF3 or PtF4 leaves as fast as its vapour pressure in the model allows at 50 to 75 and 325 to 475 °C in rev-vdW-DF2; 175 and 425 to 650 °C in r²SCAN+rVV10; 100 to 125, 250, 325 to 375 and 425 to 550 °C in optB88-vdW; 150 to 200 °C in RPBE. That rate is an upper bound, and the pressure can be several powers of ten off, so any etching, onset or end of growth there is unsure. At 325 °C in rev-vdW-DF2 the cycles don't settle, but swing, and their mean is given. Such swings need the model's uniform layer, and may not be real. Near or below the simulated amounts of AlF* and CHC*, DFT's layers rebuild the face or react, so their saturation is unsure, and a real face may go on reacting.", "rev-vdW-DF2": 0.0, "r²SCAN+rVV10": 0.0, "optB88-vdW": 0.0, "RPBE": 0.0}, {"member": "AlH3(N(CH3)3)", "note": "AlF or AlF3 or PtF4 leaves as fast as its vapour pressure in the model allows at 50 to 75, 275 and 325 to 475 °C in rev-vdW-DF2; 175 and 425 to 650 °C in r²SCAN+rVV10; 100 to 125, 250, 325 to 350 and 425 to 550 °C in optB88-vdW. That rate is an upper bound, and the pressure can be several powers of ten off, so any etching, onset or end of growth there is unsure. Near or below the simulated amounts of AlF*, DFT's layers rebuild the face or react, so their saturation is unsure, and a real face may go on reacting.", "rev-vdW-DF2": 0.0, "r²SCAN+rVV10": 0.0, "optB88-vdW": 0.0, "RPBE": 0.0}, {"member": "B2H6", "note": "With shared crowding, 0 K. At 325 °C rev-vdW-DF2 favours solid B after B2H6, by 2.48 eV an atom. The model keeps such atoms on top, for another dose to remove, so a real film may be less pure, or that solid. Its outcome depends on steps whose tops weren't found. PtF4 or PtF5 leaves as fast as its vapour pressure in the model allows at 50 to 100 °C in rev-vdW-DF2; 175 to 250 °C in r²SCAN+rVV10; 125 to 175 °C in optB88-vdW. That rate is an upper bound, and the pressure can be several powers of ten off, so any etching, onset or end of growth there is unsure. Up to 400 °C the film is etched as PtF4 in only some functionals (150 and 200 to 400 °C in RPBE), so that may be their error. At 150 °C that gas's vapour pressure is about 1e-1 Pa in rev-vdW-DF2, 1e-7 Pa in r²SCAN+rVV10, 1e-4 Pa in optB88-vdW and 1e12 Pa in RPBE. Whether the film grows up to 400 °C in rev-vdW-DF2 is reversed if a metal atom can join or leave the film with one halogen, as at a kink. Near or below the simulated amounts of B*, DFT's layers rebuild the face or react, so their saturation is unsure, and a real face may go on reacting.", "rev-vdW-DF2": 200.0, "r²SCAN+rVV10": 200.0, "optB88-vdW": 250.0, "RPBE": 0.0}, {"member": "CH3CH(CH3)OH", "note": "PtF4 leaves as fast as its vapour pressure in the model allows at 50 to 75 °C in rev-vdW-DF2; 175 °C in r²SCAN+rVV10; 125 °C in optB88-vdW. That rate is an upper bound, and the pressure can be several powers of ten off, so any etching, onset or end of growth there is unsure.", "rev-vdW-DF2": 0.0, "r²SCAN+rVV10": 0.0, "optB88-vdW": 0.0, "RPBE": 0.0}, {"member": "CH3CH2I and then H2", "note": "With shared crowding, 100 K. At 75 °C rev-vdW-DF2 favours solid C after PtF6, by 1.50 eV an atom; and C after CH3CH2I, by 0.43 eV an atom. The model keeps such atoms on top, for another dose to remove, so a real film may be less pure, or that solid. PtF4 or PtF5 leaves as fast as its vapour pressure in the model allows at 50 to 75 °C in rev-vdW-DF2; 175 to 225 °C in r²SCAN+rVV10; 100 to 150 °C in optB88-vdW. That rate is an upper bound, and the pressure can be several powers of ten off, so any etching, onset or end of growth there is unsure. At 275 °C in rev-vdW-DF2 the cycles don't settle, but swing, and their mean is given. Such swings need the model's uniform layer, and may not be real.", "rev-vdW-DF2": 75.0, "r²SCAN+rVV10": 200.0, "optB88-vdW": 125.0, "RPBE": 0.0}, {"member": "CH3CH2OH", "note": "PtF4 or PtF5 leaves as fast as its vapour pressure in the model allows at 50 to 75 °C in rev-vdW-DF2; 175 to 200 °C in r²SCAN+rVV10; 100 to 150 °C in optB88-vdW. That rate is an upper bound, and the pressure can be several powers of ten off, so any etching, onset or end of growth there is unsure.", "rev-vdW-DF2": 0.0, "r²SCAN+rVV10": 0.0, "optB88-vdW": 0.0, "RPBE": 0.0}, {"member": "CH3OH", "note": "At 100 °C rev-vdW-DF2 favours solid PtF4 after PtF6, by 0.26 eV an atom; and C after CH3OH, by 0.07 eV an atom. The model keeps such atoms on top, for another dose to remove, so a real film may be less pure, or that solid. Its outcome depends on steps whose tops weren't found. PtF4 or PtF5 leaves as fast as its vapour pressure in the model allows at 50 to 75 °C in rev-vdW-DF2; 175 to 225 °C in r²SCAN+rVV10; 100 to 150 °C in optB88-vdW. That rate is an upper bound, and the pressure can be several powers of ten off, so any etching, onset or end of growth there is unsure. At 150 °C in r²SCAN+rVV10 the cycles don't settle, but swing, and their mean is given. Such swings need the model's uniform layer, and may not be real.", "rev-vdW-DF2": 75.0, "r²SCAN+rVV10": 100.0, "optB88-vdW": 75.0, "RPBE": 0.0}, {"member": "H2", "note": "At 100 °C rev-vdW-DF2 favours solid PtF4 after PtF6, by 0.26 eV an atom. The model keeps such atoms on top, for another dose to remove, so a real film may be less pure, or that solid. PtF4 or PtF5 leaves as fast as its vapour pressure in the model allows at 50 to 75 °C in rev-vdW-DF2; 175 to 225 °C in r²SCAN+rVV10; 125 to 150 °C in optB88-vdW. That rate is an upper bound, and the pressure can be several powers of ten off, so any etching, onset or end of growth there is unsure.", "rev-vdW-DF2": 100.0, "r²SCAN+rVV10": 200.0, "optB88-vdW": 150.0, "RPBE": 0.0}, {"member": "H2O", "note": "PtF4 or PtF5 leaves as fast as its vapour pressure in the model allows at 50 to 75 °C in rev-vdW-DF2; 175 to 225 °C in r²SCAN+rVV10; 125 to 150 °C in optB88-vdW. That rate is an upper bound, and the pressure can be several powers of ten off, so any etching, onset or end of growth there is unsure. Near or below the simulated amounts of O*, DFT's layers rebuild the face or react, so their saturation is unsure, and a real face may go on reacting.", "rev-vdW-DF2": 0.0, "r²SCAN+rVV10": 0.0, "optB88-vdW": 25.0, "RPBE": 0.0}, {"member": "HCHO", "note": "With shared crowding, 25 K. At 100 °C rev-vdW-DF2 favours solid PtF4 after PtF6, by 0.26 eV an atom. The model keeps such atoms on top, for another dose to remove, so a real film may be less pure, or that solid. PtF4 or PtF5 leaves as fast as its vapour pressure in the model allows at 50 to 75 °C in rev-vdW-DF2; 175 to 225 °C in r²SCAN+rVV10; 100 to 150 °C in optB88-vdW. That rate is an upper bound, and the pressure can be several powers of ten off, so any etching, onset or end of growth there is unsure. At 125 to 150 °C in r²SCAN+rVV10 the cycles don't settle, but swing, and their mean is given. Such swings need the model's uniform layer, and may not be real.", "rev-vdW-DF2": 75.0, "r²SCAN+rVV10": 125.0, "optB88-vdW": 75.0, "RPBE": 0.0}, {"member": "HCOOH", "note": "With shared crowding, 50 K. At 100 °C rev-vdW-DF2 favours solid PtF4 after PtF6, by 0.26 eV an atom. The model keeps such atoms on top, for another dose to remove, so a real film may be less pure, or that solid. PtF4 or PtF5 leaves as fast as its vapour pressure in the model allows at 50 to 75 °C in rev-vdW-DF2; 175 to 225 °C in r²SCAN+rVV10; 100 to 150 °C in optB88-vdW. That rate is an upper bound, and the pressure can be several powers of ten off, so any etching, onset or end of growth there is unsure. At 150 °C in r²SCAN+rVV10 the cycles don't settle, but swing, and their mean is given. Such swings need the model's uniform layer, and may not be real.", "rev-vdW-DF2": 75.0, "r²SCAN+rVV10": 100.0, "optB88-vdW": 75.0, "RPBE": 0.0}, {"member": "HI and then H2", "note": "At 100 °C rev-vdW-DF2 favours solid PtF4 after PtF6, by 0.26 eV an atom; and PtI3 after HI, by 0.05 eV an atom. The model keeps such atoms on top, for another dose to remove, so a real film may be less pure, or that solid. PtF4 or PtF5 leaves as fast as its vapour pressure in the model allows at 50 to 75 °C in rev-vdW-DF2; 175 to 225 °C in r²SCAN+rVV10; 125 to 150 °C in optB88-vdW. That rate is an upper bound, and the pressure can be several powers of ten off, so any etching, onset or end of growth there is unsure.", "rev-vdW-DF2": 100.0, "r²SCAN+rVV10": 200.0, "optB88-vdW": 150.0, "RPBE": 0.0}, {"member": "N2H4", "note": "With shared crowding, 50 K. At 100 °C rev-vdW-DF2 favours solid PtF4 after PtF6, by 0.26 eV an atom. The model keeps such atoms on top, for another dose to remove, so a real film may be less pure, or that solid. PtF4 or PtF5 leaves as fast as its vapour pressure in the model allows at 50 to 75 °C in rev-vdW-DF2; 175 to 225 °C in r²SCAN+rVV10; 125 to 150 °C in optB88-vdW. That rate is an upper bound, and the pressure can be several powers of ten off, so any etching, onset or end of growth there is unsure.", "rev-vdW-DF2": 100.0, "r²SCAN+rVV10": 175.0, "optB88-vdW": 150.0, "RPBE": 0.0}, {"member": "NH3", "note": "With shared crowding, 0 K. At 125 °C rev-vdW-DF2 favours solid PtF5 after PtF6, by 0.21 eV an atom. The model keeps such atoms on top, for another dose to remove, so a real film may be less pure, or that solid. PtF4 or PtF5 leaves as fast as its vapour pressure in the model allows at 50 to 100 °C in rev-vdW-DF2; 175 to 225 °C in r²SCAN+rVV10; 125 to 150 °C in optB88-vdW. That rate is an upper bound, and the pressure can be several powers of ten off, so any etching, onset or end of growth there is unsure.", "rev-vdW-DF2": 25.0, "r²SCAN+rVV10": 125.0, "optB88-vdW": 100.0, "RPBE": 0.0}, {"member": "NH3 and then H2", "note": "With shared crowding, 25 K. At 100 °C rev-vdW-DF2 favours solid PtF4 after PtF6, by 0.26 eV an atom. The model keeps such atoms on top, for another dose to remove, so a real film may be less pure, or that solid. PtF4 or PtF5 leaves as fast as its vapour pressure in the model allows at 50 to 75 °C in rev-vdW-DF2; 175 to 225 °C in r²SCAN+rVV10; 125 to 150 °C in optB88-vdW. That rate is an upper bound, and the pressure can be several powers of ten off, so any etching, onset or end of growth there is unsure.", "rev-vdW-DF2": 100.0, "r²SCAN+rVV10": 200.0, "optB88-vdW": 150.0, "RPBE": 0.0}, {"member": "Si2H6", "note": "With shared crowding, 0 K. At 325 °C rev-vdW-DF2 favours solid PtSi after Si2H6, by 1.28 eV an atom. The model keeps such atoms on top, for another dose to remove, so a real film may be less pure, or that solid. PtF4 or PtF5 leaves as fast as its vapour pressure in the model allows at 50 to 100 °C in rev-vdW-DF2; 175 and 225 to 250 °C in r²SCAN+rVV10; 125 to 175 °C in optB88-vdW. That rate is an upper bound, and the pressure can be several powers of ten off, so any etching, onset or end of growth there is unsure. Up to 400 °C the film is etched as PtF4 in only some functionals (150 and 200 to 400 °C in RPBE), so that may be their error. At 150 °C that gas's vapour pressure is about 1e-1 Pa in rev-vdW-DF2, 1e-7 Pa in r²SCAN+rVV10, 1e-4 Pa in optB88-vdW and 1e12 Pa in RPBE. Near or below the simulated amounts of SiF* and Si*, DFT's layers rebuild the face or react, so their saturation is unsure, and a real face may go on reacting.", "rev-vdW-DF2": 200.0, "r²SCAN+rVV10": 200.0, "optB88-vdW": 275.0, "RPBE": 0.0}, {"member": "SiH(CH3)3", "note": "PtF4 or PtF5 leaves as fast as its vapour pressure in the model allows at 50 to 100 °C in rev-vdW-DF2; 175 to 225 °C in r²SCAN+rVV10; 125 to 175 °C in optB88-vdW. That rate is an upper bound, and the pressure can be several powers of ten off, so any etching, onset or end of growth there is unsure. At 50 °C in rev-vdW-DF2 the cycles don't settle, but swing, and their mean is given. Such swings need the model's uniform layer, and may not be real. Up to 400 °C the film is etched as PtF4 in only some functionals (125 to 400 °C in RPBE), so that may be their error. At 125 °C that gas's vapour pressure is about 1e-2 Pa in rev-vdW-DF2, 1e-8 Pa in r²SCAN+rVV10, 1e-5 Pa in optB88-vdW and 1e12 Pa in RPBE.", "rev-vdW-DF2": 0.0, "r²SCAN+rVV10": 0.0, "optB88-vdW": 0.0, "RPBE": 0.0}, {"member": "SiH4", "note": "With shared crowding, 0 K. At 325 °C rev-vdW-DF2 favours solid Si after SiH4, by 1.85 eV an atom. The model keeps such atoms on top, for another dose to remove, so a real film may be less pure, or that solid. PtF4 or PtF5 leaves as fast as its vapour pressure in the model allows at 50 to 100 °C in rev-vdW-DF2; 175 and 225 to 250 °C in r²SCAN+rVV10; 125 to 175 °C in optB88-vdW. That rate is an upper bound, and the pressure can be several powers of ten off, so any etching, onset or end of growth there is unsure. At 50 °C in rev-vdW-DF2, where no growth is given, Pt starts to deposit within 200 more cycles, though perhaps not as the pure film. A functional was run so long at one temperature at most, so growth may start late at others too. At 200 °C in r²SCAN+rVV10 the cycles don't settle, but swing, and their mean is given. Such swings need the model's uniform layer, and may not be real. Up to 400 °C the film is etched as PtF4 in only some functionals (150 and 200 to 400 °C in RPBE), so that may be their error. At 150 °C that gas's vapour pressure is about 1e-1 Pa in rev-vdW-DF2, 1e-7 Pa in r²SCAN+rVV10, 1e-4 Pa in optB88-vdW and 1e12 Pa in RPBE. Near or below the simulated amounts of Si*, DFT's layers rebuild the face or react, so their saturation is unsure, and a real face may go on reacting.", "rev-vdW-DF2": 200.0, "r²SCAN+rVV10": 200.0, "optB88-vdW": 275.0, "RPBE": 0.0}, {"member": "Zn(C2H5)2", "note": "PtF4 or PtF5 or Zn or ZnF2 leaves as fast as its vapour pressure in the model allows at 50 to 75 and 275 to 350 °C in rev-vdW-DF2; 175 to 200 and 400 to 650 °C in r²SCAN+rVV10; 125 to 150 and 300 to 375 °C in optB88-vdW. That rate is an upper bound, and the pressure can be several powers of ten off, so any etching, onset or end of growth there is unsure. At 125 and 300 °C in optB88-vdW the cycles don't settle, but swing, and their mean is given. Such swings need the model's uniform layer, and may not be real. Near or below the simulated amounts of CHC*, DFT's layers rebuild the face or react, so their saturation is unsure, and a real face may go on reacting.", "rev-vdW-DF2": 0.0, "r²SCAN+rVV10": 0.0, "optB88-vdW": 0.0, "RPBE": 0.0}, {"member": "chd", "note": "With shared crowding, 50 K. At 100 °C rev-vdW-DF2 favours solid PtF4 after PtF6, by 0.26 eV an atom. The model keeps such atoms on top, for another dose to remove, so a real film may be less pure, or that solid. PtF4 or PtF5 leaves as fast as its vapour pressure in the model allows at 50 to 75 °C in rev-vdW-DF2; 175 °C in r²SCAN+rVV10; 125 to 150 °C in optB88-vdW. That rate is an upper bound, and the pressure can be several powers of ten off, so any etching, onset or end of growth there is unsure. Up to 400 °C the film is etched as PtF4 in only some functionals (125 to 400 °C in RPBE), so that may be their error. At 125 °C that gas's vapour pressure is about 1e-2 Pa in rev-vdW-DF2, 1e-8 Pa in r²SCAN+rVV10, 1e-5 Pa in optB88-vdW and 1e12 Pa in RPBE.", "rev-vdW-DF2": 75.0, "r²SCAN+rVV10": 0.0, "optB88-vdW": 50.0, "RPBE": 0.0}], "agreement": {"margin": 25.0, "all methods but RPBE": {"on_each_member's_sign": {"agree": 11, "disagree": 0, "too_close_to_tell": 11}, "on_each_pair's_order": {"agree": 118, "disagree": 1, "too_close_to_tell": 112}}, "all methods": {"on_each_member's_sign": {"agree": 0, "disagree": 0, "too_close_to_tell": 22}, "on_each_pair's_order": {"agree": 0, "disagree": 1, "too_close_to_tell": 230}}, "r²SCAN+rVV10 against rev-vdW-DF2": {"on_each_member's_sign": {"agree": 11, "disagree": 0, "too_close_to_tell": 11}, "on_each_pair's_order": {"agree": 119, "disagree": 1, "too_close_to_tell": 111}, "mean_difference": 28.4, "mean_absolute_difference_as_percent_of_the_mean_size": 55.4, "mean_absolute_difference_in_changes_between_members_as_percent_of_their_mean_size": 70.6}, "optB88-vdW against rev-vdW-DF2": {"on_each_member's_sign": {"agree": 12, "disagree": 0, "too_close_to_tell": 10}, "on_each_pair's_order": {"agree": 141, "disagree": 1, "too_close_to_tell": 89}, "mean_difference": 23.9, "mean_absolute_difference_as_percent_of_the_mean_size": 41.1, "mean_absolute_difference_in_changes_between_members_as_percent_of_their_mean_size": 45.7}, "RPBE against rev-vdW-DF2": {"on_each_member's_sign": {"agree": 0, "disagree": 0, "too_close_to_tell": 22}, "on_each_pair's_order": {"agree": 0, "disagree": 0, "too_close_to_tell": 231}, "mean_difference": -63.6, "mean_absolute_difference_as_percent_of_the_mean_size": 100.0, "mean_absolute_difference_in_changes_between_members_as_percent_of_their_mean_size": 100.0}}}]}